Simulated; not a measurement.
{"reaction": "RhCl(CO) + N2H4 → Rh(NH2)2Cl(CO)", "what": "Oxidative addition in the gas: the metal inserts into the N–NH2 bond of N2H4.", "about": "One reaction of two uncharged molecules in the gas. The first is a precursor for atomic layer or chemical vapour deposition, a fragment of one or the product of its earlier exchanges, and the other a co-reactant, etchant, by-product or radical that it may meet. Such reactions run where doses overlap, and are only analogues of those on a surface. The reaction was listed by rule, so the same pair may react faster in another way, and its molecules may never have been made. Each is taken as a monomer, though some, such as BH3 and many of Al's, dimerise. Formulas show which atoms are joined, and no multiple bonds.", "method": {"program": "PySCF 2.15.1, in Gaussian basis sets with density fitting. Elements beyond Kr have scalar-relativistic core potentials, and lighter ones no relativity.", "search": "The learned potential OrbMol-v2 searched each molecule's shapes, conformers and spins. It sought the path from random guesses with the bonds half made, and by drawing the free molecules together, and followed each saddle down on both sides. Isomers of one complex are taken to interconvert freely.", "structures": "The lowest few forms of each molecule and the lowest path's saddles were relaxed in ωB97X-D3(BJ), in def2-TZVP with def2-SVP on C and H. So were that path's intermediates, and the reactants' complex and the deepest one where the potential binds them by over 34 kJ/mol, in one whole spin. That functional also gave the harmonic vibrations (by finite differences), the dipoles, the Mayer bond orders and the Hirshfeld charges, whose free atoms are spherical, spin-restricted Hartree–Fock ones.", "energies": "Single points on those structures in def2-TZVPD, with no counterpoise correction. ωB97M-V is the main method, and each molecule has the spin that is lowest in it. Open shells are unrestricted, and so is a singlet saddle, pair's complex or molecule with a partly filled d shell, where ωB97X-D3(BJ) finds that lower. Those states were tested for stability only in that functional, from which the others start. The d⁰ molecules of Cr, Ru and Os were tested too, unless a doubt says otherwise, but are taken as open shells only where all four functionals prefer that by 8 kJ/mol or more, since exact exchange favours it. Other singlet molecules are restricted and untested. r²SCAN has no exact exchange, and usually puts barriers too low. Spin–orbit coupling is left out, but for the levels of free O, OH and halogen atoms, which are from separate first-order PBE0 runs in our DFT code.", "CCSD(T)": "On restricted Hartree–Fock orbitals with a frozen core, in def2-TZVPP, plus MP2's change on going to def2-QZVPP. It isn't extrapolated to a complete basis. Transition metals' outer s and p shells, and the d shells of Ga to Br and In to I, are correlated in these valence bases with no counterpoise correction, which overbinds their saddles and complexes (by up to 26 kJ/mol, or 39%, in a few tests in MP2).", "thermal_terms": "Ideal gases at 1 bar, of rigid rotors with unscaled harmonic vibrations, each in one conformer. The entropy of modes under about 100 cm⁻¹ is damped by Grimme's formula. All the methods share these terms.", "rates": "Transition-state theory from the free reactants over each saddle, with Eckart's tunnelling. That is in series with their meeting, as hard spheres 5 Å across, and with the products' parting, by detailed balance with such a meeting (or for a single product, with its falling apart at kT/h). They're forward rates, in the limit of high pressure, with any complex in a steady state. An error of 10 kJ/mol changes one eightfold at 300 °C. The shared entropies' error can be tenfold too, and isn't in the spread."}, "known_errors": ["Against measurements on small molecules, ωB97M-V missed three of our five marks. Its reaction enthalpies are off by 7 kJ/mol on average (8%) in 27 cases with no transition metal, which passed, and by 20 (24%) in 14 with one, which missed. Its 16 rates of abstraction are off threefold on average, which passed. Its 12 other rates are off twentyfold, and their changes between like cases by 106%, which missed. The worst are its only two of transition metals: Ti(NMe2)4 with NH3 is ten million times too slow, for no known reason, and Fe(CO)4 with H2, which changes spin, 20,000 times too fast. Its 20 activation energies are off by 7 kJ/mol (42%), which missed. In that order CCSD(T), which lacks that Ti case, is off by 6%, 16%, elevenfold, eightfold and 21%. Four more cases have no calculated rate. Nearly all the rates are of silanes and germanes, and none is of Mo, W, Ru, Rh or Ir, nor of an exchange between centres, a silylation, an addition to an oxo or a transfer of O.", "In 47 random cases with a rate, most of them small, a separate search from other random starts gave one over ten times higher in 1 (2%), by 300,000 times, and over ten times lower in 2.", "DFT refines only the potential's lowest saddle for a stage, unless that fails. "], "molecules": {"RhCl(CO)": {"spin": "triplet", "other_spins_over_it_kJ_mol": {"singlet, as one determinant that mixes spins (⟨S²⟩ is 0.80 in ωB97M-V), so the pure spin's gap can be twice this": {"ωB97M-V": 21.3, "PW6B95-D3(BJ)": 18.3, "PBE0-D3(BJ)": 21.6, "r²SCAN-D4": 25.5}}, "charges_e": ["Rh +0.40"], "dipole_D": 4.34, "symmetry_number": 1}, "N2H4": {"spin": "singlet", "reacting_bonds": ["N–N 1.42 Å, order 1.08"], "charges_e": ["N -0.23"], "dipole_D": 2.04, "symmetry_number": 2}, "Rh(NH2)2Cl(CO)": {"spin": "singlet", "reacting_bonds": ["Rh–N 1.86 Å, order 1.19"], "charges_e": ["Rh +0.42"], "dipole_D": 4.98, "symmetry_number": 1}}, "the_parted_bond_in_the_product": "N–N 3.59 Å, order 0.20", "reaction_enthalpy_at_298_K_kJ_mol": {"ωB97M-V": -149.5, "PW6B95-D3(BJ)": -164.9, "PBE0-D3(BJ)": -165.1, "r²SCAN-D4": -232.2, "CCSD(T)": -209.1, "range": "82.7 kJ/mol, 45% of their mean size", "signs": "agree"}, "of_which_zero_point_kJ_mol": 3.7, "reaction_entropy_at_298_K_J_mol_K": -170.1, "ωB97M-V_reaction_free_energy_at_1_bar_kJ_mol": {"100 °C": -86.2, "200 °C": -69.7, "300 °C": -53.4, "400 °C": -37.5}, "paths": [{"whole_spin": "singlet", "tries": 280, "path": "The lowest that one search found. A lower one may exist.", "another_search": "Those tries were in two searches, of which the other gave a path that DFT didn't confirm whole.", "stages": [{"saddle_between": "the reactants' complex and the product, by descents in DFT", "imaginary_mode_cm-1": "904i", "enthalpy_over_the_free_reactants_at_298_K_kJ_mol": {"ωB97M-V": 82.9, "PW6B95-D3(BJ)": 65.3, "PBE0-D3(BJ)": 66.0, "r²SCAN-D4": 11.0, "range": "71.9 kJ/mol, 128% of their mean size", "signs": "agree"}, "of_which_zero_point_kJ_mol": -3.8, "entropy_at_298_K_J_mol_K": -159.1, "parting": ["N–N 1.94 Å, order 0.57"], "forming": ["Rh–N 1.94 Å, order 0.83", "Rh–N 2.23 Å, order 0.51"], "charge_on_the_first_reactants_atoms_e": -0.09, "spin_on_them": 0.44, "structure_Å": "Rh 0.00 0.00 0.00; C -1.20 1.36 0.50; O -1.91 2.19 0.85; Cl 1.24 -1.85 -0.61; N 1.08 0.20 1.59; H 0.99 0.91 2.31; H 1.72 -0.56 1.80; N 1.90 1.15 0.11; H 2.17 1.94 0.70; H 2.70 0.53 0.03"}]}, {"whole_spin": "triplet", "tries": 328, "path": "The lowest that one search found. A lower one may exist.", "another_search": "Those tries were in two searches, of which the other gave a path that DFT didn't confirm whole.", "stages": [{"saddle_between": "an intermediate with both the old and the new bonds and the product, by descents in DFT", "imaginary_mode_cm-1": "946i", "enthalpy_over_the_free_reactants_at_298_K_kJ_mol": {"ωB97M-V": 69.8, "PW6B95-D3(BJ)": 52.3, "PBE0-D3(BJ)": 51.2, "r²SCAN-D4": 1.1, "CCSD(T)": 41.7, "range": "68.7 kJ/mol, 159% of their mean size", "signs": "too near zero to tell"}, "of_which_zero_point_kJ_mol": -3.5, "entropy_at_298_K_J_mol_K": -149.6, "parting": ["N–N 1.88 Å, order 0.63"], "forming": ["Rh–N 2.01 Å, order 0.58", "Rh–N 2.06 Å, order 0.64"], "charge_on_the_first_reactants_atoms_e": -0.13, "spin_on_them": 1.4, "structure_Å": "Rh 0.00 0.00 0.00; C -0.85 0.03 1.72; O -1.27 0.01 2.78; Cl 0.76 -2.25 0.16; N 1.20 0.19 -1.60; H 1.82 -0.60 -1.78; H 1.36 0.97 -2.22; N 1.80 1.00 -0.02; H 2.63 0.46 0.18; H 2.00 1.95 -0.29"}], "lowest_complexes_found": [{"what": "the reactants' complex", "enthalpy_over_the_free_reactants_at_298_K_kJ_mol": {"ωB97M-V": -96.0, "PW6B95-D3(BJ)": -93.2, "PBE0-D3(BJ)": -98.6, "r²SCAN-D4": -110.9, "range": "17.7 kJ/mol, 18% of their mean size", "signs": "agree"}, "entropy_at_298_K_J_mol_K": -135.4, "parting": ["N–N 1.43 Å, order 1.05"], "forming": ["Rh–N 2.29 Å, order 0.33", "Rh–N 3.03 Å, order 0.03"], "charge_on_the_first_reactants_atoms_e": -0.16, "spin_on_them": 1.89}]}], "rates": {"whole_spin": "triplet", "caution": "Some of these results are doubtful; see the notes after them.", "°C": [100, 200, 300, 400], "log10_rate_constant_cm3_per_molecule_and_s": {"ωB97M-V": [-23.7, -21.6, -20.1, -19.0], "PW6B95-D3(BJ)": [-21.3, -19.6, -18.5, -17.6], "PBE0-D3(BJ)": [-21.1, -19.5, -18.4, -17.6], "r²SCAN-D4": [-14.3, -14.1, -13.9, -13.7], "CCSD(T)": [-19.8, -18.5, -17.5, -16.8], "range": [9.4, 7.5, 6.2, 5.3]}, "ωB97M-V_log10_chance_per_collision": [-14.4, -12.2, -10.8, -9.8], "ωB97M-V_limited_at_300_°C_by": "a saddle", "ωB97M-V_tunnelling_factor_at_the_highest_saddle": [1.9, 1.4, 1.3, 1.2], "notes_on_the_results": {"caution": ["The other search's path has no rate, and may lie lower, so the real rate may be far higher than the one given."]}}, "doubts": ["A single product has to lose its energy in collisions, so at a reactor's low pressure the rate can be far lower, or the product may fall apart in another way.", "Some of these results are doubtful; see the notes after them."], "notes_on_the_results": {"doubts": ["The singlet saddle mixes spins (⟨S²⟩ is 0.53 in ωB97M-V, for 0), so one determinant describes it poorly, and nothing was projected out.", "In DFT the triplet path stops at an intermediate, and the rest of the way wasn't followed, so a higher saddle may have been missed.", "The rate is the triplet path's, which the products in their lowest spins can reach only by a change of spin. That crossing wasn't calculated, and can make it far slower, unless they can first form in that spin at little cost.", "Only one of the two searches found the lowest saddle, and it found no other near it. So this pair's saddles are easily missed, and a far lower one may exist.", "The other search's path has no rate, and may lie lower, so the real rate may be far higher than the one given.", "The product's values are for its lowest isomer, whose new ligands are 150° apart. The path may end in a higher isomer that has them side by side, and no way between the two was sought."]}, "run_times": ["search over shapes, conformers and spins, with the learned potential OrbMol-v2, 3 runs (4 to 10 atoms): 16 to 49 s each on 4 vCPUs (AMD EPYC, Intel Xeon).", "ωB97X-D3(BJ) relaxations and vibrations, and single points in four functionals, in PySCF (4 atoms): 345 s on 16 vCPUs (Intel Xeon).", "ωB97X-D3(BJ) relaxations and vibrations, and single points in four functionals, in PySCF (6 atoms): 35 s on 4 vCPUs (AMD EPYC).", "ωB97X-D3(BJ) relaxations and vibrations, and single points in four functionals, in PySCF (10 atoms): 1,187 s on 8 vCPUs (AMD EPYC).", "search for a reaction's path, with the learned potential OrbMol-v2, 6 runs (10 atoms): 152 to 544 s each on 16 vCPUs (AMD EPYC, Intel Xeon).", "ωB97X-D3(BJ) saddle search and vibrations, and single points in four functionals, in PySCF, 5 runs (10 atoms): 1,292 to 6,856 s each on 8 vCPUs (AMD EPYC, Intel Xeon).", "CCSD(T) in a triple-zeta basis, and MP2 in that and a quadruple-zeta one, in PySCF, 3 runs (10 atoms): 886 to 8,937 s each on 16 vCPUs (AMD EPYC).", "ωB97X-D3(BJ) relaxation of a complex, its vibrations, and single points in four functionals, in PySCF, 2 runs (10 atoms): 867 to 896 s each on 8 vCPUs (AMD EPYC).", "CCSD(T) in a triple-zeta basis, and MP2 in that and a quadruple-zeta one, in PySCF (4 atoms): 470 s on 8 vCPUs (AMD EPYC).", "CCSD(T) in a triple-zeta basis, and MP2 in that and a quadruple-zeta one, in PySCF (6 atoms): 22 s on 4 vCPUs (AMD EPYC)."]}